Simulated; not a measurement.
{"material": "Fm-3m NdN(100) on Fm-3m SrSe(100)", "family": "junctions of semiconductors and insulators", "design": {"substrate": "SrSe", "film": "NdN", "fit": 1}, "method": "One abrupt interface between two stoichiometric slabs in vacuum, at 0 K, with the film strained to the substrate. Indices are on the axes of each space group's standard setting. Each crystal was relaxed beforehand in r²SCAN+rVV10 in VASP. The learned potential PET-MAD ranked its faces and endings, and with D3 chose the arrangement, and but for magnetic metals and some other magnets set the film's thinning and inner displacements and each slab's far face, which DFT holds as they are. r²SCAN+rVV10 in our DFT code (PAW, 480 eV, dipole correction) relaxed up to 6 Å on each side of the interface, and the same atoms of each slab alone, for up to three pairs of endings. The values are those of the pair with the highest work of separation less the cost of its two cuts, which is the potential's less what the bare slabs gain in DFT. Band edges are those of the unstrained bulk crystals in HSE06, plus any spin–orbit shift from r²SCAN in VASP, lined up by the atoms' potentials in each slab's middle, and followed to the interface along any field there.", "check_against_measurements": {"summary": "The valence offsets were compared with published measurements on 103 pairs, whatever face was measured, and the conduction offsets on 40, many of them derived from measured gaps. They were 0.91 and 0.93 eV off (root mean square). Half of the valence offsets were within 0.38 eV, but 19 missed by over 1 eV, and the worst by 3.9 eV. Sorted afterwards, those with a face that is said to be made neutral by a partly filled plane, or with a warning of a field, did no better than predicting no change, and those with a gap of over 6 eV were about 1.2 eV off. The work and the dipole are unchecked. About a fifth of the library was added after this comparison: most of its magnets, ordered alloys and semimetals, every crystal of over 24 atoms, and those with Pr, Nd or a noble gas.", "properties": {"valence offset": {"bar": "missed, with a mean error in a change of 0.92 eV, against a bar of 0.35 and 1.76 for predicting no change", "least_change_taken_as_resolved": "0.95 eV"}, "conduction offset": {"bar": "missed, with a mean error in a change of 0.70 eV, against a bar of 0.35 and 1.42 for predicting no change", "least_change_taken_as_resolved": "0.95 eV"}}}, "known_limit": "Our DFT code often warns that a k-mesh, which is shifted off Γ, lacks the crystal's symmetry. For 107 bulk crystals with that warning, the HSE06 gaps were within 0.1 eV of VASP's. Its effect on the slabs is untested.", "warnings": ["The 4f electrons of Nd are held in the core, as for a trivalent atom, by pslibrary's PAW files with an added f projector that was set by agreement with VASP.", "In real NdN, 4f levels can lie inside this gap, which may then be narrower, and neither code has them.", "Nothing tests how far the two crystals would react in time, or whether this interface could be grown. Other faces, endings or oxygen contents can give very different values."], "substrate": {"formula": "SrSe", "space_group": "Fm-3m", "lattice_lengths_A": [6.251, 6.251, 6.251], "face": "(100)", "cells_in_the_ending": 1, "outer_planes_before_relaxing": "SrSe, SrSe at 3.1 Å", "on_the_relaxed_bare_face": "each element's outermost atom lies at a depth of 0.0 Å for Se and 0.1 Å for Sr", "hse06_gap_eV": 2.94, "r2scan_rvv10_gap_without_spin_orbit_coupling_eV": 2.6, "spin_orbit_coupling_included": true, "bare_ionisation_energy_eV": 4.91, "bare_electron_affinity_eV": 1.97}, "film": {"formula": "NdN", "space_group": "Fm-3m", "lattice_lengths_A": [5.144, 5.144, 5.144], "face": "(100)", "cells_in_the_ending": 1, "outer_planes_before_relaxing": "NdN, NdN at 2.6 Å", "on_the_relaxed_bare_face": "each element's outermost atom lies at a depth of 0.0 Å for Nd and 0.1 Å for N", "note": "The lattice lengths are the unstrained crystal's, and the bare levels the strained film's.", "hse06_gap_eV": 0.5, "r2scan_rvv10_gap_without_spin_orbit_coupling_eV": 0.09, "spin_orbit_coupling_included": true, "bare_ionisation_energy_eV": 2.94, "bare_electron_affinity_eV": 2.45}, "fit": "8 cells of NdN(100) on 5 of SrSe(100), with [010] along [01-3], in 97.7 Å² and 204 atoms; the film is strained by −3.9% and −3.9% in the plane and +2.3% along its normal", "values": {"valence_offset_eV": 1.95, "conduction_offset_eV": -0.5, "work_of_separation_J_per_m2": 0.51, "shortest_distance_across_A": 2.98, "interface_dipole_eV": -0.02, "alignment": "straddling (type I), with the lower conduction edge in NdN and the higher valence edge in NdN"}, "standard_errors": {}, "definitions": {"valence_offset_eV": "The film's valence edge less the substrate's.", "conduction_offset_eV": "The film's conduction edge less the substrate's.", "work_of_separation_J_per_m2": "The energy to part the interface into two relaxed slabs, with the film still strained.", "shortest_distance_across_A": "The shortest distance between an atom of the substrate and one of the film.", "interface_dipole_eV": "How far joining raises the film's levels against the substrate's, from where a common vacuum level puts them."}, "search": ["the learned potential PET-MAD, with D3's dispersion, relaxed 32 placings, and has a work of separation of 0.66 J/m² for this one", "SrSe ends, before relaxing and in one cell of its face, in SrSe, SrSe at 3.1 Å", "NdN ends, before relaxing and in one cell of its face, in NdN, NdN at 2.6 Å", "the potential has no spin, and was given La in place of Nd"], "other_endings": [], "bonding": "shortest distance across 2.98 Å (N–Sr, the film's atom first); contacts within 1.17 times their covalent radii and 0.7 Å of both atoms' shortest: N–Sr 2.0 per nm² at 2.98–3.03 Å, Nd–Se 6.1 per nm² at 3.17–3.62 Å, Nd–Sr 5.1 per nm² at 3.64–3.80 Å", "structure": {"cell_A": [[4.42, 8.84, 0.0], [-8.84, 4.42, 0.0], [0.0, 0.0, 53.76]], "symbols": "Sr Se Sr Se Sr Se Sr Se Sr Se Sr Se Sr Se Sr Se Sr Se Sr Se Sr Se Sr Se Sr Se Sr Se Sr Se Sr Se Sr Se Sr Se Sr Se Sr Se Sr Se Sr Se Sr Se Sr Se Sr Se Sr Se Sr Se Sr Se Sr Se Sr Se Nd N Nd N Nd N Nd N Nd N Nd N Nd N Nd N Nd N Nd N Nd N Nd N Nd N Nd N Nd N Nd N Nd N Nd N Nd N Nd N Nd N Nd N Nd N Nd N Nd N Nd N Nd N Nd N Nd N Nd N Nd N Nd N Nd N Nd N Nd N Nd N Nd N Nd N Nd N Nd N Nd N Nd N Nd N Nd N Nd N Nd N Nd N Nd N Nd N Nd N Nd N Nd N Nd N Nd N Nd N Nd N Nd N Nd N Nd N Nd N Nd N Nd N Nd N Nd N Nd N Nd N Nd N Nd N Nd N Nd N Nd N Nd N", "substrate_atoms": 60, "positions_from_the_learned_potential_A": [[-2.21, 6.63, 6.81], [-4.42, 4.42, 6.73], [-4.42, 4.43, 9.85], [-2.21, 6.63, 9.87], [-2.21, 6.63, 12.98], [-4.42, 4.42, 12.98], [-4.42, 4.42, 16.11], [-2.21, 6.63, 16.11], [-2.18, 6.61, 19.2], [-4.44, 4.4, 19.2], [-4.37, 4.32, 22.16], [-2.28, 6.53, 22.29], [-2.21, 11.05, 6.81], [-4.42, 8.84, 6.73], [-4.42, 8.85, 9.85], [-2.21, 11.05, 9.87], [-2.21, 11.05, 12.98], [-4.42, 8.84, 12.98], [-4.42, 8.84, 16.11], [-2.21, 11.05, 16.11], [-2.22, 11.02, 19.21], [-4.43, 8.84, 19.2], [-4.43, 8.83, 22.18], [-2.32, 11.06, 22.47], [-6.63, 6.63, 6.81], [0.0, 0.0, 6.73], [-8.84, 4.43, 9.85], [-6.63, 6.63, 9.87], [-6.63, 6.63, 12.98], [0.0, 0.0, 12.98], [0.0, 0.0, 16.11], [-6.63, 6.63, 16.11], [-6.63, 6.65, 19.21], [-8.83, 4.43, 19.2], [-0.05, 0.07, 22.17], [-6.53, 6.6, 22.47], [2.21, 6.63, 6.81], [0.0, 4.42, 6.73], [0.0, 4.43, 9.85], [2.21, 6.63, 9.87], [2.21, 6.63, 12.98], [0.0, 4.42, 12.98], [0.0, 4.42, 16.11], [2.21, 6.63, 16.11], [2.17, 6.64, 19.2], [0.01, 4.4, 19.28], [0.13, 4.51, 22.5], [2.27, 6.7, 22.3], [-2.21, 2.21, 6.81], [0.0, 8.84, 6.73], [0.0, 8.85, 9.85], [-2.21, 2.21, 9.87], [-2.21, 2.21, 12.98], [0.0, 8.84, 12.98], [0.0, 8.84, 16.11], [-2.21, 2.21, 16.11], [-2.21, 2.2, 19.24], [-0.02, 8.85, 19.28], [-0.14, 8.72, 22.49], [-2.22, 2.2, 22.49], [-6.1, 8.26, 47.03], [-3.89, 7.16, 46.85], [-3.89, 7.16, 44.33], [-6.1, 8.27, 44.48], [-6.1, 8.26, 41.6], [-3.89, 7.16, 41.6], [-3.89, 7.16, 38.96], [-6.1, 8.26, 38.96], [-6.1, 8.26, 36.33], [-3.89, 7.16, 36.33], [-3.89, 7.16, 33.7], [-6.1, 8.26, 33.7], [-6.1, 8.26, 31.07], [-3.89, 7.16, 31.07], [-3.88, 7.18, 28.29], [-6.14, 8.28, 28.18], [-6.16, 8.23, 25.6], [-3.92, 7.23, 25.83], [-3.89, 12.68, 47.03], [-1.68, 11.58, 46.85], [-1.68, 11.58, 44.33], [-3.89, 12.69, 44.48], [-3.89, 12.68, 41.6], [-1.68, 11.58, 41.6], [-1.68, 11.58, 38.96], [-3.89, 12.68, 38.96], [-3.89, 12.68, 36.33], [-1.68, 11.58, 36.33], [-1.68, 11.58, 33.7], [-3.89, 12.68, 33.7], [-3.89, 12.68, 31.07], [-1.68, 11.58, 31.07], [-1.65, 11.58, 28.37], [-3.89, 12.65, 28.26], [-3.84, 12.63, 25.71], [-1.59, 11.61, 25.99], [-4.99, 4.95, 47.03], [-2.78, 3.84, 46.85], [-2.79, 3.84, 44.33], [-4.99, 4.95, 44.48], [-5.0, 4.95, 41.6], [-2.79, 3.84, 41.6], [-2.79, 3.84, 38.96], [-5.0, 4.95, 38.96], [-5.0, 4.95, 36.33], [-2.79, 3.84, 36.33], [-2.79, 3.84, 33.7], [-5.0, 4.95, 33.7], [-5.0, 4.95, 31.07], [-2.79, 3.84, 31.07], [-2.78, 3.88, 28.3], [-4.99, 4.99, 28.27], [-5.05, 5.0, 25.71], [-2.83, 3.96, 25.85], [-1.68, 6.05, 47.03], [0.54, 4.95, 46.85], [0.53, 4.95, 44.33], [-1.68, 6.06, 44.48], [-1.68, 6.05, 41.6], [0.53, 4.95, 41.6], [0.53, 4.95, 38.96], [-1.68, 6.05, 38.96], [-1.68, 6.05, 36.33], [0.53, 4.95, 36.33], [0.53, 4.95, 33.7], [-1.68, 6.05, 33.7], [-1.68, 6.05, 31.07], [0.53, 4.95, 31.07], [0.51, 4.95, 28.41], [-1.63, 6.1, 28.09], [-1.7, 6.1, 25.48], [0.44, 4.84, 25.07], [-2.78, 9.37, 47.03], [-0.57, 8.26, 46.85], [-0.58, 8.26, 44.33], [-2.78, 9.37, 44.48], [-2.79, 9.37, 41.6], [-0.58, 8.26, 41.6], [-0.58, 8.26, 38.96], [-2.79, 9.37, 38.96], [-2.79, 9.37, 36.33], [-0.58, 8.26, 36.33], [-0.58, 8.26, 33.7], [-2.79, 9.37, 33.7], [-2.79, 9.37, 31.07], [-0.58, 8.26, 31.07], [-0.55, 8.27, 28.4], [-2.73, 9.36, 28.18], [-2.72, 9.41, 25.61], [-0.47, 8.38, 25.08], [0.53, 10.47, 47.03], [2.75, 9.37, 46.85], [2.74, 9.37, 44.33], [0.53, 10.48, 44.48], [0.53, 10.47, 41.6], [2.74, 9.37, 41.6], [2.74, 9.37, 38.96], [0.53, 10.47, 38.96], [0.53, 10.47, 36.33], [2.74, 9.37, 36.33], [2.74, 9.37, 33.7], [0.53, 10.47, 33.7], [0.53, 10.47, 31.07], [2.74, 9.37, 31.07], [2.74, 9.34, 28.3], [0.56, 10.45, 28.19], [0.58, 10.53, 25.61], [2.8, 9.26, 25.85], [-0.57, 2.74, 47.03], [-7.2, 6.05, 46.85], [-7.21, 6.05, 44.33], [-0.57, 2.74, 44.48], [-0.58, 2.74, 41.6], [-7.21, 6.05, 41.6], [-7.21, 6.05, 38.96], [-0.58, 2.74, 38.96], [-0.58, 2.74, 36.33], [-7.21, 6.05, 36.33], [-7.21, 6.05, 33.7], [-0.58, 2.74, 33.7], [-0.58, 2.74, 31.07], [-7.21, 6.05, 31.07], [-7.23, 6.06, 28.37], [-0.6, 2.77, 28.19], [-0.62, 2.68, 25.61], [-7.28, 6.03, 25.99], [1.64, 7.16, 47.03], [-4.99, 10.47, 46.85], [-5.0, 10.47, 44.33], [1.64, 7.16, 44.48], [1.63, 7.16, 41.6], [-5.0, 10.47, 41.6], [-5.0, 10.47, 38.96], [1.63, 7.16, 38.96], [1.63, 7.16, 36.33], [-5.0, 10.47, 36.33], [-5.0, 10.47, 33.7], [1.63, 7.16, 33.7], [1.63, 7.16, 31.07], [-5.0, 10.47, 31.07], [-5.0, 10.45, 28.3], [1.59, 7.12, 28.09], [1.66, 7.11, 25.49], [-4.96, 10.41, 25.83]], "relaxed_positions_A": [[-2.21, 6.63, 6.81], [-4.42, 4.42, 6.73], [-4.42, 4.43, 9.85], [-2.21, 6.63, 9.87], [-2.21, 6.63, 12.98], [-4.42, 4.42, 12.98], [-4.42, 4.42, 16.11], [-2.21, 6.63, 16.11], [-2.19, 6.62, 19.22], [-4.43, 4.41, 19.21], [-4.38, 4.35, 22.23], [-2.22, 6.56, 22.31], [-2.21, 11.05, 6.81], [-4.42, 8.84, 6.73], [-4.42, 8.85, 9.85], [-2.21, 11.05, 9.87], [-2.21, 11.05, 12.98], [-4.42, 8.84, 12.98], [-4.42, 8.84, 16.11], [-2.21, 11.05, 16.11], [-2.21, 11.03, 19.24], [-4.42, 8.84, 19.21], [-4.42, 8.84, 22.25], [-2.28, 11.03, 22.38], [-6.63, 6.63, 6.81], [0.0, 0.0, 6.73], [-8.84, 4.43, 9.85], [-6.63, 6.63, 9.87], [-6.63, 6.63, 12.98], [0.0, 0.0, 12.98], [0.0, 0.0, 16.11], [-6.63, 6.63, 16.11], [-6.63, 6.65, 19.24], [-8.84, 4.43, 19.21], [-0.04, 0.07, 22.23], [-6.56, 6.65, 22.38], [2.21, 6.63, 6.81], [0.0, 4.42, 6.73], [0.0, 4.43, 9.85], [2.21, 6.63, 9.87], [2.21, 6.63, 12.98], [0.0, 4.42, 12.98], [0.0, 4.42, 16.11], [2.21, 6.63, 16.11], [2.18, 6.64, 19.22], [0.01, 4.41, 19.26], [0.11, 4.49, 22.47], [2.22, 6.7, 22.31], [-2.21, 2.21, 6.81], [0.0, 8.84, 6.73], [0.0, 8.85, 9.85], [-2.21, 2.21, 9.87], [-2.21, 2.21, 12.98], [0.0, 8.84, 12.98], [0.0, 8.84, 16.11], [-2.21, 2.21, 16.11], [-2.21, 2.21, 19.26], [-0.01, 8.85, 19.26], [-0.12, 8.77, 22.46], [-2.21, 2.21, 22.43], [-6.09, 8.27, 46.77], [-3.88, 7.16, 46.59], [-3.88, 7.16, 44.07], [-6.09, 8.27, 44.22], [-6.09, 8.27, 41.34], [-3.88, 7.17, 41.34], [-3.88, 7.17, 38.7], [-6.09, 8.27, 38.7], [-6.09, 8.27, 36.07], [-3.88, 7.17, 36.07], [-3.88, 7.17, 33.44], [-6.09, 8.27, 33.44], [-6.09, 8.27, 30.81], [-3.88, 7.17, 30.81], [-3.86, 7.19, 28.18], [-6.12, 8.27, 28.13], [-6.12, 8.21, 25.59], [-3.89, 7.23, 25.74], [-3.88, 12.69, 46.77], [-1.67, 11.58, 46.59], [-1.67, 11.58, 44.07], [-3.88, 12.69, 44.22], [-3.88, 12.69, 41.34], [-1.67, 11.59, 41.34], [-1.67, 11.59, 38.7], [-3.88, 12.69, 38.7], [-3.88, 12.69, 36.07], [-1.67, 11.59, 36.07], [-1.67, 11.59, 33.44], [-3.88, 12.69, 33.44], [-3.88, 12.69, 30.81], [-1.67, 11.59, 30.81], [-1.65, 11.56, 28.24], [-3.88, 12.67, 28.16], [-3.84, 12.66, 25.75], [-1.6, 11.61, 25.86], [-4.99, 4.95, 46.77], [-2.77, 3.85, 46.59], [-2.78, 3.85, 44.07], [-4.98, 4.96, 44.22], [-4.99, 4.96, 41.34], [-2.78, 3.85, 41.34], [-2.78, 3.85, 38.7], [-4.99, 4.96, 38.7], [-4.99, 4.96, 36.07], [-2.78, 3.85, 36.07], [-2.78, 3.85, 33.44], [-4.99, 4.96, 33.44], [-4.99, 4.96, 30.81], [-2.78, 3.85, 30.81], [-2.76, 3.87, 28.18], [-4.99, 4.98, 28.16], [-5.04, 4.98, 25.75], [-2.82, 3.94, 25.75], [-1.67, 6.06, 46.77], [0.54, 4.95, 46.59], [0.54, 4.95, 44.07], [-1.67, 6.06, 44.22], [-1.67, 6.06, 41.34], [0.54, 4.96, 41.34], [0.54, 4.96, 38.7], [-1.67, 6.06, 38.7], [-1.67, 6.06, 36.07], [0.54, 4.96, 36.07], [0.54, 4.96, 33.44], [-1.67, 6.06, 33.44], [-1.67, 6.06, 30.81], [0.54, 4.96, 30.81], [0.52, 4.97, 28.12], [-1.65, 6.09, 28.18], [-1.74, 6.1, 25.4], [0.47, 4.91, 25.4], [-2.78, 9.38, 46.77], [-0.56, 8.27, 46.59], [-0.57, 8.27, 44.07], [-2.77, 9.38, 44.22], [-2.78, 9.38, 41.34], [-0.57, 8.27, 41.34], [-0.57, 8.27, 38.7], [-2.78, 9.38, 38.7], [-2.78, 9.38, 36.07], [-0.57, 8.27, 36.07], [-0.57, 8.27, 33.44], [-2.78, 9.38, 33.44], [-2.78, 9.38, 30.81], [-0.57, 8.27, 30.81], [-0.55, 8.25, 28.12], [-2.75, 9.37, 28.13], [-2.75, 9.43, 25.6], [-0.5, 8.32, 25.43], [0.54, 10.48, 46.77], [2.75, 9.37, 46.59], [2.75, 9.37, 44.07], [0.54, 10.48, 44.22], [0.54, 10.48, 41.34], [2.75, 9.38, 41.34], [2.75, 9.38, 38.7], [0.54, 10.48, 38.7], [0.54, 10.48, 36.07], [2.75, 9.38, 36.07], [2.75, 9.38, 33.44], [0.54, 10.48, 33.44], [0.54, 10.48, 30.81], [2.75, 9.38, 30.81], [2.73, 9.35, 28.18], [0.56, 10.47, 28.12], [0.57, 10.54, 25.61], [2.79, 9.29, 25.75], [-0.57, 2.74, 46.77], [-7.19, 6.06, 46.59], [-7.2, 6.06, 44.07], [-0.56, 2.75, 44.22], [-0.57, 2.75, 41.34], [-7.2, 6.06, 41.34], [-7.2, 6.06, 38.7], [-0.57, 2.75, 38.7], [-0.57, 2.75, 36.07], [-7.2, 6.06, 36.07], [-7.2, 6.06, 33.44], [-0.57, 2.75, 33.44], [-0.57, 2.75, 30.81], [-7.2, 6.06, 30.81], [-7.22, 6.08, 28.24], [-0.59, 2.76, 28.12], [-0.61, 2.69, 25.6], [-7.28, 6.03, 25.86], [1.64, 7.16, 46.77], [-4.98, 10.48, 46.59], [-4.99, 10.48, 44.07], [1.65, 7.17, 44.22], [1.64, 7.17, 41.34], [-4.99, 10.48, 41.34], [-4.99, 10.48, 38.7], [1.64, 7.17, 38.7], [1.64, 7.17, 36.07], [-4.99, 10.48, 36.07], [-4.99, 10.48, 33.44], [1.64, 7.17, 33.44], [1.64, 7.17, 30.81], [-4.99, 10.48, 30.81], [-5.01, 10.46, 28.18], [1.62, 7.14, 28.18], [1.71, 7.13, 25.4], [-4.98, 10.41, 25.74]], "largest_force_eV_per_A": 0.076}, "notes_on_the_results": {"warnings": ["In the slab of NdN, the elements' potentials have shifted from the bulk's by amounts that differ by 0.27 eV, and their mean places its edges."]}, "run_times": ["structure search with the learned potential PET-MAD and D3 (204 atoms): 205 s on 16 vCPUs (AMD EPYC).", "r²SCAN+rVV10 potentials and edges of a bulk crystal in our DFT code, 2 runs (2 atoms): 6 to 7 s each on 16 vCPUs (Intel Xeon).", "HSE06 band edges of a bulk crystal in our DFT code (2 atoms): 6 s on 16 vCPUs (AMD EPYC).", "HSE06 band edges of a bulk crystal in our DFT code (2 atoms): 11 s on 16 vCPUs (Intel Xeon).", "r²SCAN+rVV10 relaxation of a slab in our DFT code, 3 runs (60 to 204 atoms): 37 to 2,654 s each on 16 vCPUs (Intel Xeon).", "r²SCAN+rVV10 single point of a slab in our DFT code, 3 runs (60 to 204 atoms): 34 to 256 s each on 16 vCPUs (AMD EPYC, Intel Xeon)."]}